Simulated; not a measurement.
{"material": "P4/mmm MnIr(101) on I4₁/amd NbBO₄(110)", "family": "metals on semiconductors and insulators", "design": {"substrate": "NbBO4", "film": "MnIr", "fit": 1}, "method": "One abrupt interface between two stoichiometric slabs in vacuum, at 0 K, with the film strained to the substrate. Indices are on the axes of each space group's standard setting. Each crystal was relaxed beforehand in r²SCAN+rVV10 in VASP. The learned potential PET-MAD ranked its faces and endings, and with D3 chose the arrangement, and but for magnetic metals and some other magnets set the film's thinning and inner displacements and each slab's far face, which DFT holds as they are. r²SCAN+rVV10 in our DFT code (PAW, 480 eV, dipole correction) relaxed up to 6 Å on each side of the interface, and the same atoms of each slab alone, for up to three pairs of endings. The values are those of the pair with the highest work of separation less the cost of its two cuts, which is the potential's less what the bare slabs gain in DFT. That pair's bare substrate is then looked up in a table, made once beforehand, of the slabs that this library's calculations relaxed for the same cut of that face. The lowest in the same cell and on the same k-mesh is taken, unless one on another mesh, or in a smaller cell that tiles this one, is clearly lower. Any with more paired anions is passed over. The table's slab is run as it stands, in this cell and on this k-mesh, and here it's 0.08 J/m² lower than the search's own. So the work of separation, the substrate's bare levels and the dipole are that slab's. The bare film is the search's own, and may not be its lowest. The field that carries the joined cell's band edges to the interface is still fitted with the search's own slab. Band edges are those of the unstrained bulk crystals in HSE06, plus any spin–orbit shift, lined up by the atoms' potentials in each slab's middle, and followed to the interface along any field there. The spin–orbit shifts of NbBO₄ are from r²SCAN in VASP.", "check_against_measurements": {"summary": "The barriers were compared with published measurements on 249 pairs, whatever face was measured and with a pair's two barriers related by its measured gap, and were 0.45 eV off for electrons and 0.53 for holes (root mean square), with the largest misses on wide gaps. Their differences between two substrates under one metal beat predicting none, though for electrons only narrowly without the gaps of over 5 eV, but those between two metals on one substrate didn't: they were 0.44 eV off against 0.38, though 70% of those measured at 0.2 eV or more had the right sign. The works were compared with those of 62 pairs, mostly from liquid drops on ceramics or glass and then raised by 28% (the median by which the solid metals' calculated surface energies exceed their liquids' measured surface tensions), and were 0.76 J/m² too high on average, most of all on nitrides, SiC and diamond, and their differences were worse than predicting none (1.04 against 0.54 J/m²). The dipole is unchecked. Where two metals' barriers were calculated to differ by 0.65 eV or more, the measured difference was typically a third of that, so a ranking of metals is the calculation's, and may not hold in real contacts. The 25 electron barriers that were calculated at 0.6 eV or less, with 1.5 eV or more for holes, were 0.5 eV too low on average. About a fifth of the library was added after this comparison: most of its magnets, ordered alloys and semimetals, every crystal of over 24 atoms, and those with Pr, Nd or a noble gas. Eleven electron barriers with those metals, seven of them Cr's, were then 0.77 eV off, or 0.43 without Cr on BN, which was 2.2 eV too low. Three more were stopped unfinished.", "properties": {"electron barrier": {"bar": "missed, with an error in a change of substrate of 0.63 eV, against a bar of 0.40 and 1.31 for predicting no change", "least_change_taken_as_resolved": "0.65 eV"}, "hole barrier": {"bar": "missed, with an error in a change of substrate of 0.80 eV, against a bar of 0.40 and 1.71 for predicting no change", "least_change_taken_as_resolved": "0.8 eV"}}, "failed": {"a barrier's change between two metals on one substrate": "an error of 0.44 eV, against a bar of 0.40 and 0.38 for predicting no change", "work of separation": "an error in a change of 1.04 J/m², against a bar of 0.45 and 0.54 for predicting no change"}}, "known_limit": "Against measurements of liquid metals on crystals with a gap, this method's works of separation did worse than predicting no change. They are those of ideal, clean faces, and can be many times the measured ones, above all on diamond, SiC and nitrides.", "warnings": ["r²SCAN often makes a magnetic metal's moments too large, as it may MnIr's.", "Nothing tests how far the two crystals would react in time, or whether this interface could be grown. Other faces, endings or oxygen contents can give very different values."], "caution": "Some of these results are doubtful; see the notes after them.", "substrate": {"formula": "NbBO4", "space_group": "I4_1/amd", "lattice_lengths_A": [6.216, 6.216, 5.482], "face": "(110)", "cells_in_the_ending": 1, "outer_planes_before_relaxing": "O₂, NbB at 0.8 Å, O₂ at 1.6 Å, O₂ at 2.2 Å", "on_the_relaxed_bare_face": "each element's outermost atom lies at a depth of 0.0 Å for O, 1.4 Å for Nb and 1.6 Å for B", "hse06_gap_eV": 4.3, "r2scan_rvv10_gap_without_spin_orbit_coupling_eV": 3.18, "spin_orbit_coupling_included": true, "bare_ionisation_energy_eV": 10.27, "bare_electron_affinity_eV": 5.97}, "film": {"formula": "MnIr", "space_group": "P4/mmm", "lattice_lengths_A": [2.728, 2.728, 3.598], "face": "(101)", "cells_in_the_ending": 1, "outer_planes_before_relaxing": "Mn₂Ir₂, Mn₂Ir₂ at 2.2 Å", "on_the_relaxed_bare_face": "each element's outermost atom lies at a depth of 0.0 Å for Mn and 0.2 Å for Ir", "note": "The lattice lengths are the unstrained crystal's, and the bare levels the strained film's.", "bare_work_function_eV": 5.01}, "fit": "1 cell of MnIr(101) on 1 of NbBO₄(110), with [11-1] along [1-1-1], in 24.1 Å² and 72 atoms; the film is strained by +0.5% and −2.7% in the plane and +1.2% along its normal", "values": {"electron_barrier_eV": 0.63, "hole_barrier_eV": 3.68, "work_of_separation_J_per_m2": 1.58, "shortest_distance_across_A": 1.91, "interface_dipole_eV": -1.59}, "standard_errors": {}, "definitions": {"electron_barrier_eV": "The substrate's conduction edge less the Fermi level.", "hole_barrier_eV": "The Fermi level less the substrate's valence edge.", "work_of_separation_J_per_m2": "The energy to part the interface into two relaxed slabs, with the film still strained.", "shortest_distance_across_A": "The shortest distance between an atom of the substrate and one of the film.", "interface_dipole_eV": "How far joining raises the film's levels against the substrate's, from where a common vacuum level puts them."}, "search": ["the learned potential PET-MAD, with D3's dispersion, relaxed 32 placings, and has a work of separation of 2.42 J/m² for this one, against its own bare slabs", "NbBO₄ ends, before relaxing and in one cell of its face, in O₂, NbB at 0.8 Å, O₂ at 1.6 Å, O₂ at 2.2 Å", "MnIr ends, before relaxing and in one cell of its face, in Mn₂Ir₂, Mn₂Ir₂ at 2.2 Å", "MnIr's (101) is (111) on the fcc-like axes that are often used for it", "the potential has no spin, and was given V in place of Mn", "in the search, magnetic MnIr kept its bulk's structure throughout"], "other_endings": [], "bonding": "shortest distance across 1.91 Å (Mn–O, the film's atom first); contacts within 1.17 times their covalent radii and 0.7 Å of both atoms' shortest: Mn–O 8.3 per nm² at 1.91–2.11 Å, Ir–O 4.1 per nm² at 2.15 Å, Ir–Nb 4.1 per nm² at 3.08 Å", "magnetism": ["bulk MnIr is antiferromagnetic, with 3.4 µB on Mn, which came lowest from 6 collinear starts in VASP's r²SCAN before it was relaxed, by 252 meV for each magnetic atom; longer and non-collinear orders weren't tried, and the real crystal's may differ", "in our DFT code's spheres, which differ from VASP's, its magnetic atoms nearest the interface have 2.9 to 3.1 µB on Mn, against 3.8 µB on Mn at the bare face; inside the slab they have 3.3 µB on Mn", "MnIr's cells are counted as magnetic ones, and its slab's moments needn't cancel", "with spins started as in the bulk, the joined cell has 0.1 µB, and its parts 0.0"], "moments_of_the_structures_atoms_bohr_magnetons": [0.0, 0.0, -0.0, -0.0, 0.0, 0.0, -0.0, -0.0, -0.0, -0.0, -0.0, -0.0, 0.0, 0.0, -0.0, -0.0, -0.0, -0.0, 0.0, 0.0, 0.0, 0.0, -0.0, -0.0, 0.0, -0.0, -0.0, 0.0, 0.0, 0.0, 0.0, -0.0, 0.0, 0.0, -0.0, -0.0, 0.0, -0.0, -0.0, 0.0, 0.0, 0.0, 0.0, -0.0, 0.01, -0.0, -0.01, -0.01, 3.75, -0.01, -3.75, 0.01, 3.4, 0.01, -3.4, -0.0, 3.3, 0.0, -3.3, -0.01, 3.29, -0.02, -3.32, -0.0, 3.27, 0.04, -3.31, 0.01, 3.14, 0.02, -2.89, 0.0], "structure": {"cell_A": [[5.18, 0.0, 0.0], [-2.279, 4.652, 0.0], [0.0, 0.0, 43.2]], "symbols": "O O Nb B O O O O Nb B O O O O Nb B O O O O Nb B O O O O Nb B O O O O Nb B O O O O Nb B O O O O Nb B O O Mn Ir Mn Ir Mn Ir Mn Ir Mn Ir Mn Ir Mn Ir Mn Ir Mn Ir Mn Ir Mn Ir Mn Ir", "substrate_atoms": 48, "positions_from_the_learned_potential_A": [[3.9, 1.04, 6.68], [-0.98, 3.6, 6.67], [2.59, 0.0, 7.65], [4.04, 2.32, 7.42], [2.8, 2.06, 8.29], [0.09, 2.6, 8.3], [1.19, 0.37, 9.0], [1.71, 4.28, 9.01], [1.45, 2.33, 9.76], [5.18, 0.0, 9.8], [-0.15, 1.22, 10.57], [3.06, 3.43, 10.56], [0.47, 3.43, 11.18], [2.43, 1.23, 11.18], [4.04, 2.33, 11.97], [0.31, 4.65, 11.97], [-0.86, 4.25, 12.75], [3.76, 0.4, 12.75], [2.62, 2.72, 13.38], [0.28, 1.93, 13.38], [-2.28, 4.65, 14.16], [1.45, 2.33, 14.16], [1.29, 3.55, 14.95], [1.61, 1.1, 14.95], [4.2, 1.1, 15.58], [-1.3, 3.55, 15.58], [2.59, 0.0, 16.36], [4.04, 2.33, 16.36], [2.87, 1.93, 17.15], [0.03, 2.72, 17.15], [1.17, 0.4, 17.77], [1.73, 4.25, 17.77], [1.45, 2.33, 18.56], [-2.28, 4.65, 18.56], [-0.16, 1.22, 19.36], [3.07, 3.42, 19.34], [0.48, 3.43, 19.99], [2.44, 1.22, 19.97], [4.04, 2.33, 20.74], [2.58, 0.0, 20.77], [-0.88, 4.26, 21.53], [3.72, 0.41, 21.6], [2.62, 2.72, 22.16], [0.24, 1.97, 22.21], [5.17, 0.0, 22.93], [1.47, 2.28, 22.92], [1.38, 3.43, 23.86], [1.62, 1.05, 23.69], [1.75, 0.7, 36.53], [4.34, 0.7, 36.53], [3.2, 3.03, 36.53], [0.61, 3.03, 36.53], [-0.62, 2.18, 34.33], [1.97, 2.18, 34.33], [0.83, 4.51, 34.33], [-1.76, 4.51, 34.33], [2.19, 3.66, 32.13], [-0.4, 3.66, 32.13], [0.74, 1.33, 32.13], [3.33, 1.33, 32.13], [2.1, 0.48, 29.93], [4.69, 0.48, 29.93], [3.55, 2.81, 29.93], [0.96, 2.81, 29.93], [-0.27, 1.96, 27.73], [2.32, 1.96, 27.73], [1.18, 4.29, 27.73], [-1.41, 4.29, 27.73], [2.55, 3.44, 25.53], [-0.04, 3.44, 25.53], [1.1, 1.11, 25.53], [3.69, 1.11, 25.53]], "relaxed_positions_A": [[3.9, 1.04, 6.68], [-0.98, 3.6, 6.67], [2.59, 0.0, 7.65], [4.04, 2.32, 7.42], [2.8, 2.06, 8.29], [0.09, 2.6, 8.3], [1.19, 0.37, 9.0], [1.71, 4.28, 9.01], [1.45, 2.33, 9.76], [5.18, 0.0, 9.8], [-0.15, 1.22, 10.57], [3.06, 3.43, 10.56], [0.47, 3.43, 11.18], [2.43, 1.23, 11.18], [4.04, 2.33, 11.97], [0.31, 4.65, 11.97], [-0.86, 4.25, 12.75], [3.76, 0.4, 12.75], [2.62, 2.72, 13.38], [0.28, 1.93, 13.38], [-2.28, 4.65, 14.16], [1.45, 2.33, 14.16], [1.29, 3.55, 14.95], [1.61, 1.1, 14.95], [4.2, 1.1, 15.58], [-1.3, 3.55, 15.58], [2.59, 0.0, 16.36], [4.04, 2.33, 16.36], [2.87, 1.93, 17.15], [0.03, 2.72, 17.15], [1.17, 0.4, 17.77], [1.73, 4.25, 17.77], [1.45, 2.33, 18.56], [-2.28, 4.65, 18.56], [-0.15, 1.22, 19.36], [3.06, 3.42, 19.33], [0.49, 3.42, 19.99], [2.44, 1.22, 19.97], [4.04, 2.34, 20.75], [2.57, 0.0, 20.77], [-0.9, 4.26, 21.51], [3.71, 0.42, 21.61], [2.62, 2.72, 22.15], [0.22, 1.97, 22.22], [5.14, 0.01, 22.94], [1.48, 2.25, 22.93], [1.44, 3.38, 23.87], [1.63, 0.99, 23.64], [1.86, 0.64, 36.48], [4.45, 0.64, 36.48], [3.31, 2.97, 36.48], [0.72, 2.97, 36.48], [-0.51, 2.12, 34.28], [2.08, 2.12, 34.28], [0.94, 4.44, 34.28], [-1.65, 4.44, 34.28], [2.3, 3.6, 32.08], [-0.29, 3.6, 32.08], [0.85, 1.27, 32.08], [3.44, 1.27, 32.08], [2.25, 0.4, 29.9], [4.84, 0.4, 29.91], [3.7, 2.73, 29.91], [1.11, 2.73, 29.91], [-0.08, 1.86, 27.72], [2.49, 1.86, 27.73], [1.37, 4.2, 27.73], [-1.23, 4.18, 27.69], [2.74, 3.31, 25.54], [0.18, 3.35, 25.61], [1.35, 0.95, 25.52], [3.97, 1.04, 25.59]], "largest_force_eV_per_A": 0.051}, "notes_on_the_results": {"warnings": ["Alone, the slab of NbBO₄ has rearranged, moving an atom of O by 1.2 Å. Its bare levels are that slab's, and the work is measured against it.", "The method joins the film to the table's slab again only where under 0.5 J/m² of work is left, so this joined cell is the search's own, and may not be the lowest. A lower one would have a higher work, and could have another line-up and dipole.", "The comparison with measurements had each search's own bare slabs and joined cell, so it doesn't test a work that is found this way."]}, "run_times": ["structure search with the learned potential PET-MAD and D3 (72 atoms): 256 s on 16 vCPUs (AMD EPYC).", "r²SCAN+rVV10 potentials and edges of a bulk crystal in our DFT code (12 atoms): 6 s on 16 vCPUs (AMD EPYC).", "HSE06 band edges of a bulk crystal in our DFT code (12 atoms): 11 s on 16 vCPUs (AMD EPYC).", "r²SCAN+rVV10 relaxation of a slab in our DFT code, 3 runs (24 to 72 atoms): 36 to 967 s each on 16 vCPUs (AMD EPYC, Intel Xeon).", "r²SCAN+rVV10 single point of a slab in our DFT code (72 atoms): 188 s on 60 vCPUs (AMD EPYC).", "r²SCAN+rVV10 single point of a slab in our DFT code, 2 runs (24 to 48 atoms): 51 to 157 s each on 16 vCPUs (AMD EPYC, Intel Xeon).", "r²SCAN+rVV10 single point of the table's slab in our DFT code (48 atoms): 86 s on 16 vCPUs (Intel Xeon).", "HSE06 band edges of NbBO₄, at listed points and over the zone, in our DFT code (12 atoms): 21 s on 16 vCPUs (AMD EPYC)."]}